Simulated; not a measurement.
{"material": "Pm-3m NdCd(100) on P6₃mc GaN(11-20)", "family": "metals on semiconductors and insulators", "design": {"substrate": "GaN", "film": "NdCd", "fit": 1}, "method": "One abrupt interface between two stoichiometric slabs in vacuum, at 0 K, with the film strained to the substrate. Indices are on the axes of each space group's standard setting. Each crystal was relaxed beforehand in r²SCAN+rVV10 in VASP. The learned potential PET-MAD ranked its faces and endings, and with D3 chose the arrangement, and but for magnetic metals and some other magnets set the film's thinning and inner displacements and each slab's far face, which DFT holds as they are. r²SCAN+rVV10 in our DFT code (PAW, 480 eV, dipole correction) relaxed up to 6 Å on each side of the interface, and the same atoms of each slab alone, for up to three pairs of endings. The values are those of the pair with the highest work of separation less the cost of its two cuts, which is the potential's less what the bare slabs gain in DFT. Band edges are those of the unstrained bulk crystals in HSE06, plus any spin–orbit shift from r²SCAN in VASP, lined up by the atoms' potentials in each slab's middle, and followed to the interface along any field there.", "check_against_measurements": {"summary": "The barriers were compared with published measurements on 249 pairs, whatever face was measured and with a pair's two barriers related by its measured gap, and were 0.45 eV off for electrons and 0.53 for holes (root mean square), with the largest misses on wide gaps. Their differences between two substrates under one metal beat predicting none, though for electrons only narrowly without the gaps of over 5 eV, but those between two metals on one substrate didn't: they were 0.44 eV off against 0.38, though 70% of those measured at 0.2 eV or more had the right sign. The works were compared with those of 62 pairs, mostly from liquid drops on ceramics or glass and then raised by 28% (the median by which the solid metals' calculated surface energies exceed their liquids' measured surface tensions), and were 0.76 J/m² too high on average, most of all on nitrides, SiC and diamond, and their differences were worse than predicting none (1.04 against 0.54 J/m²). The dipole is unchecked. Where two metals' barriers were calculated to differ by 0.65 eV or more, the measured difference was typically a third of that, so a ranking of metals is the calculation's, and may not hold in real contacts. The 25 electron barriers that were calculated at 0.6 eV or less, with 1.5 eV or more for holes, were 0.5 eV too low on average. About a fifth of the library was added after this comparison: most of its magnets, ordered alloys and semimetals, every crystal of over 24 atoms, and those with Pr, Nd or a noble gas. Eleven electron barriers with those metals, seven of them Cr's, were then 0.77 eV off, or 0.43 without Cr on BN, which was 2.2 eV too low. Three more were stopped unfinished.", "properties": {"electron barrier": {"bar": "missed, with an error in a change of substrate of 0.63 eV, against a bar of 0.40 and 1.31 for predicting no change", "least_change_taken_as_resolved": "0.65 eV"}, "hole barrier": {"bar": "missed, with an error in a change of substrate of 0.80 eV, against a bar of 0.40 and 1.71 for predicting no change", "least_change_taken_as_resolved": "0.8 eV"}}, "failed": {"a barrier's change between two metals on one substrate": "an error of 0.44 eV, against a bar of 0.40 and 0.38 for predicting no change", "work of separation": "an error in a change of 1.04 J/m², against a bar of 0.45 and 0.54 for predicting no change"}}, "known_limit": "Against measurements of liquid metals on crystals with a gap, this method's works of separation did worse than predicting no change. They are those of ideal, clean faces, and can be many times the measured ones, above all on diamond, SiC and nitrides.", "warnings": ["The 4f electrons of Nd are held in the core, as for a trivalent atom, by pslibrary's PAW files with an added f projector that was set by agreement with VASP.", "Nothing tests how far the two crystals would react in time, or whether this interface could be grown. Other faces, endings or oxygen contents can give very different values."], "substrate": {"formula": "GaN", "space_group": "P6_3mc", "lattice_lengths_A": [3.182, 3.182, 5.183], "face": "(11-20)", "cells_in_the_ending": 1, "outer_planes_before_relaxing": "Ga₂N₂, Ga₂N₂ at 1.6 Å", "on_the_relaxed_bare_face": "each element's outermost atom lies at a depth of 0.0 Å for N and 0.2 Å for Ga", "hse06_gap_eV": 3.2, "r2scan_rvv10_gap_without_spin_orbit_coupling_eV": 2.32, "spin_orbit_coupling_included": true, "bare_ionisation_energy_eV": 6.62, "bare_electron_affinity_eV": 3.42}, "film": {"formula": "NdCd", "space_group": "Pm-3m", "lattice_lengths_A": [3.823, 3.823, 3.823], "face": "(100)", "cells_in_the_ending": 1, "outer_planes_before_relaxing": "Nd, Cd at 1.9 Å", "on_the_relaxed_bare_face": "each element's outermost atom lies at a depth of 0.0 Å for Nd and 1.8 Å for Cd", "note": "The lattice lengths are the unstrained crystal's, and the bare levels the strained film's.", "bare_work_function_eV": 2.93}, "fit": "2 cells of NdCd(100) on 1 of GaN(11-20), with [01-1] along [0001], in 28.6 Å² and 64 atoms; the film is strained by +2.0% and −4.1% in the plane and +2.4% along its normal", "values": {"electron_barrier_eV": 1.41, "hole_barrier_eV": 1.79, "work_of_separation_J_per_m2": 3.14, "shortest_distance_across_A": 2.27, "interface_dipole_eV": -1.91}, "standard_errors": {}, "definitions": {"electron_barrier_eV": "The substrate's conduction edge less the Fermi level.", "hole_barrier_eV": "The Fermi level less the substrate's valence edge.", "work_of_separation_J_per_m2": "The energy to part the interface into two relaxed slabs, with the film still strained.", "shortest_distance_across_A": "The shortest distance between an atom of the substrate and one of the film.", "interface_dipole_eV": "How far joining raises the film's levels against the substrate's, from where a common vacuum level puts them."}, "search": ["the learned potential PET-MAD, with D3's dispersion, relaxed 32 placings of 2 pairs of endings, and has a work of separation of 3.06 J/m² for this one", "GaN ends, before relaxing and in one cell of its face, in Ga₂N₂, Ga₂N₂ at 1.6 Å", "NdCd ends, before relaxing and in one cell of its face, in Nd, Cd at 1.9 Å", "the potential has no spin, and was given La in place of Nd"], "other_endings": [], "bonding": "shortest distance across 2.27 Å (Nd–N, the film's atom first); contacts within 1.17 times their covalent radii and 0.7 Å of both atoms' shortest: Nd–N 7.0 per nm² at 2.27 Å", "structure": {"cell_A": [[5.183, 0.0, 0.0], [0.0, 5.512, 0.0], [0.0, 0.0, 48.0]], "symbols": "Ga Ga N N Ga Ga N N Ga Ga N N Ga Ga N N Ga Ga N N Ga Ga N N Ga Ga N N Ga Ga N N Ga Ga N N Ga Ga N N Ga Ga N N Ga Ga N N Cd Nd Cd Nd Cd Nd Cd Nd Cd Nd Cd Nd Cd Nd Cd Nd", "substrate_atoms": 48, "positions_from_the_learned_potential_A": [[5.06, 0.73, 7.31], [2.46, 4.78, 7.31], [3.25, 0.93, 7.08], [0.66, 4.57, 7.08], [5.18, 3.65, 8.63], [2.59, 1.86, 8.63], [3.23, 3.68, 8.67], [0.64, 1.84, 8.67], [5.18, 0.91, 10.28], [2.59, 4.6, 10.28], [3.22, 0.93, 10.26], [0.63, 4.58, 10.26], [5.18, 3.67, 11.85], [2.59, 1.84, 11.85], [3.23, 3.67, 11.85], [0.64, 1.84, 11.85], [5.18, 0.92, 13.44], [2.59, 4.59, 13.44], [3.23, 0.92, 13.44], [0.64, 4.59, 13.44], [5.18, 3.67, 15.03], [2.59, 1.84, 15.03], [3.23, 3.67, 15.03], [0.64, 1.84, 15.03], [5.18, 0.92, 16.62], [2.59, 4.59, 16.62], [3.23, 0.92, 16.62], [0.64, 4.59, 16.62], [5.18, 3.67, 18.21], [2.59, 1.84, 18.21], [3.23, 3.67, 18.21], [0.64, 1.84, 18.21], [5.18, 0.92, 19.79], [2.59, 4.59, 19.79], [3.23, 0.92, 19.81], [0.64, 4.6, 19.8], [5.18, 3.68, 21.39], [2.59, 1.84, 21.39], [3.23, 3.67, 21.38], [0.64, 1.84, 21.38], [0.0, 0.94, 22.96], [2.59, 4.58, 22.95], [3.24, 0.89, 22.98], [0.65, 4.62, 22.98], [0.03, 3.76, 24.6], [2.62, 1.76, 24.6], [3.24, 3.63, 24.5], [0.65, 1.88, 24.5], [0.17, 4.13, 40.92], [0.17, 1.37, 38.97], [0.17, 4.14, 36.9], [0.17, 1.38, 34.83], [0.17, 4.13, 32.88], [0.16, 1.3, 30.79], [0.16, 3.95, 28.78], [0.19, 1.29, 26.64], [2.76, 1.37, 40.92], [2.76, 4.12, 38.97], [2.76, 1.38, 36.9], [2.76, 4.13, 34.83], [2.76, 1.38, 32.88], [2.75, 4.2, 30.79], [2.76, 1.56, 28.77], [2.79, 4.22, 26.65]], "relaxed_positions_A": [[5.06, 0.73, 7.31], [2.46, 4.78, 7.31], [3.25, 0.93, 7.08], [0.66, 4.57, 7.08], [5.18, 3.65, 8.63], [2.59, 1.86, 8.63], [3.23, 3.68, 8.67], [0.64, 1.84, 8.67], [5.18, 0.91, 10.28], [2.59, 4.6, 10.28], [3.22, 0.93, 10.26], [0.63, 4.58, 10.26], [5.18, 3.67, 11.85], [2.59, 1.84, 11.85], [3.23, 3.67, 11.85], [0.64, 1.84, 11.85], [5.18, 0.92, 13.44], [2.59, 4.59, 13.44], [3.23, 0.92, 13.44], [0.64, 4.59, 13.44], [5.18, 3.67, 15.03], [2.59, 1.84, 15.03], [3.23, 3.67, 15.03], [0.64, 1.84, 15.03], [5.18, 0.92, 16.62], [2.59, 4.59, 16.62], [3.23, 0.92, 16.62], [0.64, 4.59, 16.62], [5.18, 3.67, 18.21], [2.59, 1.84, 18.21], [3.23, 3.67, 18.21], [0.64, 1.84, 18.21], [5.18, 0.92, 19.8], [2.59, 4.59, 19.8], [3.23, 0.92, 19.81], [0.64, 4.6, 19.81], [5.18, 3.68, 21.4], [2.59, 1.84, 21.4], [3.23, 3.67, 21.38], [0.64, 1.84, 21.38], [0.01, 0.94, 22.97], [2.6, 4.57, 22.97], [3.24, 0.89, 22.98], [0.65, 4.62, 22.98], [0.04, 3.77, 24.62], [2.63, 1.74, 24.62], [3.26, 3.62, 24.51], [0.67, 1.89, 24.51], [0.15, 4.13, 40.53], [0.15, 1.37, 38.57], [0.15, 4.14, 36.5], [0.15, 1.38, 34.44], [0.15, 4.13, 32.48], [0.15, 1.31, 30.56], [0.16, 3.94, 28.67], [0.21, 1.31, 26.65], [2.74, 1.37, 40.53], [2.74, 4.12, 38.57], [2.74, 1.38, 36.5], [2.74, 4.13, 34.44], [2.74, 1.38, 32.48], [2.74, 4.2, 30.56], [2.75, 1.57, 28.67], [2.8, 4.2, 26.65]], "largest_force_eV_per_A": 0.024}, "run_times": ["structure search with the learned potential PET-MAD and D3 (64 atoms): 152 s on 16 vCPUs (AMD EPYC).", "r²SCAN+rVV10 potentials and edges of a bulk crystal in our DFT code (4 atoms): 6 s on 16 vCPUs (Intel Xeon).", "HSE06 band edges of a bulk crystal in our DFT code (4 atoms): 9 s on 16 vCPUs (Intel Xeon).", "r²SCAN+rVV10 relaxation of a slab in our DFT code, 3 runs (16 to 64 atoms): 44 to 168 s each on 16 vCPUs (AMD EPYC, Intel Xeon).", "r²SCAN+rVV10 single point of a slab in our DFT code, 3 runs (16 to 64 atoms): 15 to 88 s each on 16 vCPUs (AMD EPYC)."]}